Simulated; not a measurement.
{"title": "Diffusion of V through MoP, as an interstitial", "series": ["Guests in MoP, between the sites", "V in conducting borides, oxides and phosphides, between the sites"], "method": "Plane-wave PAW DFT in our DFT code, in a neutral periodic cell of the ideal crystal, of fixed size, at 0 K, with no zero-point energy or spin–orbit coupling. The learned potential PET-OMat-S 1.0 proposed starting structures, and gives none of the values. r²SCAN relaxed them with quicker settings: a 2×2×2 k-mesh, a smearing of 0.2 eV, coarser grids, larger cores for a host's late metals, and plane waves that fade out around 390 eV. r²SCAN's energies are single points at those structures, on a 5×5×5 mesh (interpolated from a coarser one) with that cutoff at 450 eV and a search for lower electronic and magnetic states, and are extrapolated from a smearing of 0.1 eV to none. PBEsol, RPBE and optB86b-vdW gave single points on the coarse mesh, with spin only where r²SCAN has moments and with those structures stretched to each one's own lattice, and take r²SCAN's correction for the mesh.", "search": "The potential found 13 forms and tried 40 paths between them. r²SCAN then made 17 relaxations, screened the saddles that could matter by single points, and made 13 climbing-image elastic bands, from bent starts. No saddle's vibrations were calculated. The search lets the guest push out a host atom that stays near, but adds no other defect to the ideal crystal. This is diffusion through the perfect lattice, while in a real film grain boundaries are often much faster.", "definitions": "The migration barrier is the highest saddle of the lowest path found on which the guest can travel without end, over the defect's lowest form. The highest saddle over the guest's own element is the solution energy plus the barrier. The guest comes from body-centred cubic V. A relaxation volume is by how much the defect would swell the crystal at a fixed shape (which the bulk modulus also assumes), and directions are on the conventional cell's three axes.", "known_errors": "Interstitials' barriers in compounds haven't been checked against measurements. In tests, a final mesh 1.6 times as dense moved 9 barriers by 0.01 eV on average (0.4% of their size, and 0.03 eV at most), and 21 vacancies' formation energies by 0.03 eV on average (1.4% of their size, and 0.13 eV at most). Cells of twice the size moved 14 barriers by 0.09 eV on average (3.0% of their size, and 0.39 eV at most), and 12 vacancies' formation energies by 0.07 eV on average (2.3% of their size, and 0.29 eV at most). VASP in our DFT code's place moved 7 barriers by 0.01 eV on average (0.3% of their size, and 0.02 eV at most), and 4 vacancies' formation energies by 0.01 eV on average (0.3% of their size, and 0.02 eV at most). The search can miss a lower path or form. Of 53 routes that a test searched again, twice as hard and with other potentials, 4 ended with a saddle or a resting form over 0.1 eV lower, and 2 with one that much higher, by up to 23% of the barrier. ", "host": {"name": "MoP", "structure": "WC type", "space_group": "P-6m2 (187)", "r²SCAN lattice constants, Å": [3.236, 3.236, 3.181], "r²SCAN bulk modulus, GPa": 233, "supercell": "128 sites, at least 12.73 Å from their images", "formation energy, eV per atom": {"r²SCAN": -0.71, "PBEsol": -0.76, "RPBE": -0.63, "optB86b-vdW": -0.69}, "r²SCAN mean Bader charges, e": {"Mo": 0.81, "P": -0.81}, "r²SCAN chemical potentials, in eV from the pure elements'": {"Mo-rich": {"Mo": 0.0, "P": -1.41}, "P-rich": {"Mo": -1.41, "P": 0.0}}}, "values": {"migration barrier, eV": {"r²SCAN": 0.85, "PBEsol": 0.88, "RPBE": 0.8, "optB86b-vdW": 0.81}, "solution energy, eV": {"r²SCAN": 5.03, "PBEsol": 5.13, "RPBE": 4.89, "optB86b-vdW": 4.95}, "highest saddle over the guest's own element, eV": {"r²SCAN": 5.88, "PBEsol": 6.01, "RPBE": 5.69, "optB86b-vdW": 5.77}, "directions": "That barrier is for travel along [0 0 1] or any equivalent.", "migration barrier in all three dimensions, eV": {"r²SCAN": 1.52, "PBEsol": 1.46, "RPBE": 1.45, "optB86b-vdW": 1.59}, "agreement": "r²SCAN, PBEsol, RPBE and optB86b-vdW put the migration barrier from 0.80 to 0.88 eV, a spread of 9% of r²SCAN's value."}, "rates": {"about": "Each is log₁₀ of a rate in s⁻¹, as ν exp(−E/kT) with that functional's energy. ν is 4.4 THz, the frequency in a sine-shaped well of the limiting hop's r²SCAN height, length and mass. That leaves out the entropy and the number of equivalent hops, which can add two or more decades, and an error of 0.1 eV is 0.75 decades at 400 °C.", "one interstitial's passages over the highest saddle": {"100 °C": {"r²SCAN": 1.2, "PBEsol": 0.7, "RPBE": 1.8, "optB86b-vdW": 1.7}, "400 °C": {"r²SCAN": 6.3, "PBEsol": 6.0, "RPBE": 6.6, "optB86b-vdW": 6.6}, "800 °C": {"r²SCAN": 8.7, "PBEsol": 8.5, "RPBE": 8.9, "optB86b-vdW": 8.8}}}, "the lowest form, in r²SCAN": {"form": "The guest lies off the sites, 1.95 Å from the nearest.", "guest's nearest atoms' distances, Å": {"P": [2.18, 2.18, 2.18], "Mo": [2.34, 2.34, 2.35]}, "guest's Bader charge, e": 0.78, "guest's Bader volume, Å³": 8.5, "guest's moment, μB": 0.0, "relaxation volume, Å³": 18.0, "atoms around the guest (x y z from it, Å)": "P -1.81 1.04 0.62; P 1.81 1.04 0.61; P 0.00 -2.09 0.61; Mo 0.01 2.09 -1.06; Mo -1.80 -1.06 -1.06; Mo 1.82 -1.05 -1.06; Mo -1.64 -0.95 2.16; Mo 0.01 1.90 2.16; Mo 1.65 -0.95 2.16; P -1.61 0.93 -2.54; P 1.63 0.93 -2.55; P 0.01 -1.88 -2.55"}, "the highest saddle, in r²SCAN": {"on a hop in which": "the guest moves 2.03 Å", "guest's nearest atoms' distances, Å": {"Mo": [2.23, 2.23, 2.23], "P": [2.47, 2.48, 2.48, 2.48, 2.48, 2.48]}, "guest's Bader charge, e": 0.94, "guest's Bader volume, Å³": 8.0, "guest's moment, μB": 0.0, "relaxation volume, Å³": 19.2, "atoms around the guest (x y z from it, Å)": "Mo -1.93 -1.11 0.00; Mo 1.93 -1.11 0.00; Mo 0.00 2.23 0.00; P 0.00 -1.92 1.57; P 0.00 -1.92 -1.57; P -1.66 0.97 1.57; P 1.66 0.97 -1.57; P 1.66 0.97 1.57; P -1.66 0.97 -1.57"}, "path": {"about": "Energies here are r²SCAN's with the quicker settings, over form A, which is the lowest with the final ones. These hops can be repeated without end, and each round advances the guest by 3.18 Å along [0 0 1] on average.", "forms": {"A": {"energy, eV": 0.0, "form": "The guest lies off the sites, 1.95 Å from the nearest."}}, "hops": [{"from": "A", "to": "A", "in which": "the guest moves 2.03 Å", "top, eV": 0.83}, {"from": "A", "to": "A", "in which": "the guest moves 1.16 Å", "top, eV": 0.17}]}, "run_times": ["r²SCAN relaxation of the perfect supercell, in our DFT code (128 atoms): 72 s on 16 vCPUs (AMD EPYC).", "r²SCAN single points at the full cutoff, on the fine mesh with a search for lower electronic states, and on the coarse mesh, in our DFT code (128 atoms): 1,116 s on 16 vCPUs (Intel Xeon).", "single points in PBEsol, RPBE, optB86b-vdW, in our DFT code (128 atoms): 131 s on 8 vCPUs (AMD EPYC).", "relaxations of a reference crystal or molecule in each functional, in our DFT code, 8 runs (1 to 8 atoms): 5 to 62 s each on 8 vCPUs (AMD EPYC).", "a search for forms and paths with the learned potential PET-OMat-S 1.0, which only proposes structures (129 atoms): 401 s on 8 vCPUs (Intel Xeon).", "a stretch of the search for the lowest path, which is many r²SCAN relaxations and elastic bands, in our DFT code (129 atoms): 554 s on one H100.", "r²SCAN single points at the full cutoff, on the fine mesh with a search for lower electronic states, and on the coarse mesh, in our DFT code, 3 runs (129 atoms): 40 to 68 s each on one H100.", "single points in PBEsol, RPBE, optB86b-vdW, in our DFT code (129 atoms): 26 s on one H100."]}